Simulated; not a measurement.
{"property": "segregation of a dopant, solute or vacancy to a planar fault", "host": "RhAl", "host_structure": "B2", "fault": "antiphase boundary on (1 1 0), with a shift of 1/2[1 -1 1]", "guest": "V on a site of Al", "series": ["Guests on sites of Al at the antiphase boundary on (1 1 0), with a shift of 1/2[1 -1 1] in B2 RhAl"], "definition": "A segregation energy is that of the cell with the guest at a site, less that with it at the reference, 11.6 Å from the fault's middle. A negative one means that the fault binds the guest. As the clean fault relaxed, its two sides moved 0.8 Å sideways from the ideal structure's.", "method": "r²SCAN, with plane waves and PAW, in a fixed periodic cell of 132 sites, in which the faults lie 23 Å apart and the guest 8.4 Å from its images. The learned potential PET-MAD, which knows no charge, relaxed 15 starts, with the guest or its neighbours pushed off each site. r²SCAN relaxed every atom, from each ideal site, keeping each start's symmetry. The plane waves faded out smoothly about a cutoff of 450 eV, with Gaussian smearing of 0.2 eV, and energies are taken to zero width. It was relaxed on 3×3×1 k-points, and its energy is on 9×8×2. The DFT code's search for lower electronic states ran on each final structure, on the coarser mesh, and included magnetic ones. PBEsol and RPBE repeated the main sites as single points on r²SCAN's structures, at 360 and 360 eV. The structures were scaled by 0.998 for PBEsol and 1.014 for RPBE, which brings the pure host to that functional's own volume. There is no spin–orbit coupling, and no vibration or temperature. Neighbours are listed out to 3.15 Å, or to 1.22 times the nearest one's distance if that is more.", "known_errors": "These segregation energies haven't been checked against measurements. Wider or longer cells, or denser k-meshes, moved the energies of ten substitutional solutes in nonmagnetic elemental metals by 0.005 eV (5%) on average, and at most by 0.02. Larger cells weren't tried in compounds. A search with three times the starts and no symmetry changed one of 13 cases drawn at random, none of them an interstitial, by over 0.01 eV. That was Ni in TiN, by 0.06, which can leave its site in several directions. A metal's expansion is an estimate, corrected by the finer mesh's stress and a guessed stiffness, and can differ by 0.05 Å from its relaxed structure's.", "doubts": ["Some of these results are doubtful; see the notes after them."], "segregation_energy_on_the_site_nearest_the_fault's_middle_eV": {"r2SCAN": -0.326, "PBEsol": -0.616, "RPBE": -0.478}, "agreement": "The methods agree on the sign. They span 0.29, or 61% of their mean size.", "sites": [{"height_ang": 1.07, "segregation_energy_eV": {"r2SCAN": -0.326, "PBEsol": -0.616, "RPBE": -0.478}, "r2SCAN": {"without_the_guest": {"neighbours_ang": "1 Rh at 2.560, 2 Rh at 2.568, 2 Rh at 2.594, 2 Rh at 2.648, 2 Al at 2.847, 1 Al at 2.946, 2 Al at 2.979, 1 Al at 3.026", "bader_charge_e": 2.0}, "neighbours_ang": "1 Rh at 2.465, 2 Rh at 2.505, 1 Rh at 2.594, 1 Rh at 2.601, 1 Rh at 2.660, 1 Rh at 2.665, 1 Al at 2.837, 1 Al at 2.842, 1 Al at 2.978, 1 Al at 2.988, 1 Al at 3.016, 1 Al at 3.046", "move_off_the_site_ang": 0.06, "bader_charge_e": 1.23, "segregation_on_the_coarser_mesh_eV": -0.387}}, {"height_ang": 3.18, "segregation_energy_eV": {"r2SCAN": -0.157, "PBEsol": -0.445, "RPBE": -0.326}, "r2SCAN": {"without_the_guest": {"neighbours_ang": "2 Rh at 2.518, 4 Rh at 2.580, 2 Rh at 2.621, 1 Al at 2.946, 2 Al at 2.979, 1 Al at 2.987, 1 Al at 3.003, 1 Al at 3.026", "bader_charge_e": 2.14}, "neighbours_ang": "2 Rh at 2.470, 2 Rh at 2.561, 2 Rh at 2.569, 2 Rh at 2.652, 1 Al at 2.949, 2 Al at 2.992, 1 Al at 3.003, 1 Al at 3.014, 1 Al at 3.039", "move_off_the_site_ang": 0.04, "bader_charge_e": 1.29, "segregation_on_the_coarser_mesh_eV": -0.198}}, {"height_ang": 5.31, "segregation_energy_eV": {"r2SCAN": 0.129}, "r2SCAN": {"without_the_guest": {"neighbours_ang": "2 Rh at 2.539, 4 Rh at 2.580, 2 Rh at 2.595, 3 Al at 2.979, 2 Al at 2.986, 1 Al at 3.003", "bader_charge_e": 2.15}, "neighbours_ang": "2 Rh at 2.537, 2 Rh at 2.585, 2 Rh at 2.595, 2 Rh at 2.622, 3 Al at 2.978, 3 Al at 2.984", "move_off_the_site_ang": 0.02, "bader_charge_e": 1.18, "moment_muB": 1.57, "segregation_on_the_coarser_mesh_eV": 0.062}}, {"height_ang": 9.53, "segregation_energy_eV": {"r2SCAN": 0.014}, "r2SCAN": {"without_the_guest": {"neighbours_ang": "2 Rh at 2.570, 6 Rh at 2.580, 5 Al at 2.979, 1 Al at 2.984", "bader_charge_e": 2.15}, "neighbours_ang": "2 Rh at 2.603, 5 Rh at 2.612, 1 Rh at 2.618, 5 Al at 2.961, 1 Al at 2.964", "move_off_the_site_ang": 0.0, "bader_charge_e": 1.13, "moment_muB": 1.78, "segregation_on_the_coarser_mesh_eV": 0.008}}, {"height_ang": 11.64, "role": "the reference", "stands_at_eV": 0.0, "r2SCAN": {"without_the_guest": {"neighbours_ang": "8 Rh at 2.579, 6 Al at 2.979", "bader_charge_e": 2.15}, "neighbours_ang": "8 Rh at 2.611, 6 Al at 2.961", "move_off_the_site_ang": 0.0, "bader_charge_e": 1.13, "moment_muB": 1.79}}], "relaxation_volume_at_the_reference_from_the_cell's_pressure_r2SCAN_ang3": 2.1, "clean_fault_r2SCAN": {"energy_mJ_per_m2": 744, "expansion_along_the_normal_ang": 0.2, "volume_for_each_site_ang3": 13.33}, "perfect_crystal_r2SCAN": {"space_group": "Pm-3m (221)", "unstrained_cell_to_which_the_indices_refer": {"a_ang": 2.979, "b_ang": 2.979, "c_ang": 2.979, "alpha": 90.0, "beta": 90.0, "gamma": 90.0}, "bulk_modulus_at_fixed_shape_and_sites_GPa": 213}, "structures_r2SCAN": {"about": "The atoms are those nearest the guest, in Å from it, with z along the fault's normal.", "cell_ang": [[0.0, 8.425, 0.0], [-8.936, 0.0, 0.0], [-1.489, 0.828, 23.366]], "at_a_height_of_1.07_ang": ["V 0.000 0.000 0.000", "Rh 0.008 1.133 -2.190", "Rh -1.458 -2.031 0.133", "Rh 1.465 -2.029 0.128", "Rh -1.467 2.136 0.126", "Rh 1.477 2.137 0.126", "Rh -1.476 -0.008 2.213", "Rh 1.488 -0.008 2.210", "Al -1.508 -0.952 -2.206", "Al 1.518 -0.951 -2.207", "Al -2.977 0.041 0.038", "Al 2.988 0.042 0.036", "Al 0.006 2.095 2.169", "Al 0.006 -2.121 2.186", "Rh 0.007 -3.066 -2.261", "Rh -2.972 1.152 -2.262", "Rh 2.986 1.154 -2.263", "Al 0.006 -4.179 0.038", "Al -1.494 3.279 -2.184", "Al 1.504 3.280 -2.184", "Al -2.978 2.096 2.161", "Al 2.989 2.096 2.161", "Al -2.975 -2.116 2.162", "Al 2.985 -2.116 2.160", "Al 0.006 -0.021 4.285", "Rh 0.005 -0.871 -4.357", "Al -1.487 1.219 -4.289", "Al 1.499 1.219 -4.289"], "at_the_reference": ["V 0.000 0.000 0.000", "Rh 1.507 0.000 2.131", "Rh -1.507 0.000 -2.131", "Rh 1.507 -2.133 -0.001", "Rh -1.507 2.133 0.001", "Rh -1.509 0.000 2.133", "Rh 1.509 0.000 -2.133", "Rh 1.508 2.133 -0.001", "Rh -1.508 -2.133 0.001", "Al 2.958 0.000 0.000", "Al -2.958 0.000 0.000", "Al 0.000 -2.092 2.096", "Al 0.000 -2.092 -2.096", "Al 0.000 2.092 2.096", "Al 0.000 2.092 -2.096", "Al 0.000 4.213 0.000", "Al 2.978 -2.107 2.111", "Al 2.978 -2.107 -2.112", "Al 2.978 2.107 2.111", "Al 2.978 2.107 -2.112", "Al -2.978 -2.107 2.112", "Al -2.978 -2.107 -2.111", "Al -2.978 2.107 2.112", "Al -2.978 2.107 -2.111", "Al 0.000 -0.001 4.222", "Al 0.000 0.001 -4.222"]}, "notes_on_the_results": {"doubts": ["The guest's moment differs by over 1 μB between sites, so their energies are of unlike magnetic states."]}, "run_times": ["r²SCAN relaxation of the perfect crystal, in the DFT code (2 atoms): 13 s on 8 vCPUs (AMD EPYC).", "a search of a boundary's structures on the learned potential PET-MAD (22 atoms): 45 s on 16 vCPUs (AMD EPYC).", "r²SCAN relaxation of a fault, with single points of it and of the perfect crystal, in the DFT code (22 atoms): 514 s on 16 vCPUs (AMD EPYC).", "a search of a guest's sites and forms on the learned potential PET-MAD (132 atoms): 35 s on 16 vCPUs (AMD EPYC).", "r²SCAN runs of the wide cell without a guest, in the DFT code, 2 runs (132 atoms): 329 to 344 s each on 16 vCPUs (AMD EPYC, Intel Xeon 6975P-C).", "r²SCAN relaxation and single point of a guest at one site, in the DFT code (132 atoms): 1,481 s on 32 vCPUs (AMD EPYC 9755).", "r²SCAN relaxation and single point of a guest at one site, in the DFT code, 3 runs (132 atoms): 76 to 98 s each on one H100.", "r²SCAN relaxation and single point of a guest at one site, in the DFT code (132 atoms): 2,040 s on 16 vCPUs (Intel Xeon).", "PBEsol search for the perfect crystal's volume, in the DFT code (2 atoms): 5 s on 8 vCPUs (AMD EPYC).", "PBEsol single points on r²SCAN's structures, in the DFT code, 3 runs (132 atoms): 564 to 743 s each on 16 vCPUs (Intel Xeon 6975P-C).", "RPBE search for the perfect crystal's volume, in the DFT code (2 atoms): 7 s on 8 vCPUs (AMD EPYC).", "RPBE single points on r²SCAN's structures, in the DFT code, 3 runs (132 atoms): 588 to 848 s each on 16 vCPUs (Intel Xeon, Intel Xeon 6975P-C)."]}